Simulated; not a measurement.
{"series": "Diffusion of Zr in place of Al, with one Al vacancy, along grain boundaries of CoAl (CsCl type)", "what_changes": "the boundary", "about": "These values are gathered from the members' own records, and the series may have further members that aren't given here. A pair of members is compared in the methods that have both. The methods disagree on it if two put it in opposite orders, each by more than any stated margin, and it's otherwise too close to tell if one is within that margin. Signs are counted likewise. A percentage is null where the mean size is within the margin. Agreement between methods doesn't show that they're right.", "quantities": [{"quantity": "migration barrier in the easiest direction, in eV", "methods_and_checks": ["Each migration barrier counts from the lowest state in its own cell, so a boundary that binds the mover can have a higher one than the crystal and still carry more. A migration barrier leaves out the cost of forming the defect. Antisites weren't sought beside a guest, while one of the host's own defects stands for any small group that was found with that atom less or more. Too few measurements could be compared to pass or fail our migration barriers in conducting compounds. The mean error of r²SCAN was 1.56 eV for 3 loosely measured activation energies of guests in films of TiN (205% of their size, with all of ours too high). Such measurements disagree widely, and a film may have open gaps between its grains."], "members": [{"member": "Σ3 (112)[1-10] symmetric tilt boundary"}, {"member": "Σ5 (310)[001] symmetric tilt boundary"}]}, {"quantity": "segregation energy of the lowest state, in eV (negative where it's bound)"}, {"quantity": "migration barrier in the easiest direction less the perfect crystal's, in eV"}, {"quantity": "activation energy of that mover's dilute flux in the easiest direction less the perfect crystal's, in eV (with the segregation energy counted)", "methods_and_checks": ["Each migration barrier counts from the lowest state in its own cell, so a boundary that binds the mover can have a higher one than the crystal and still carry more. A migration barrier leaves out the cost of forming the defect. Antisites weren't sought beside a guest, while one of the host's own defects stands for any small group that was found with that atom less or more. Too few measurements could be compared to pass or fail our migration barriers in conducting compounds. The mean error of r²SCAN was 1.56 eV for 3 loosely measured activation energies of guests in films of TiN (205% of their size, with all of ours too high). Such measurements disagree widely, and a film may have open gaps between its grains. "], "members": [{"member": "Σ3 (112)[1-10] symmetric tilt boundary"}, {"member": "Σ5 (310)[001] symmetric tilt boundary"}]}]}